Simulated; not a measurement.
{"series": "Local modes of an atom on a site of Si in β-Si₃N₄", "what_changes": "the atom, with its charge", "about": "These values are gathered from the members' own records, and the series may have further members that aren't given here. A pair of members is compared in the methods that have both. The methods disagree on it if two put it in opposite orders, each by more than any stated margin, and it's otherwise too close to tell if one is within that margin. Signs are counted likewise. A percentage is null where the mean size is within the margin. Agreement between methods doesn't show that they're right.", "quantities": [{"quantity": "the harmonic wavenumber of the highest local vibrational mode of the defect's light atoms and their neighbours, in cm⁻¹", "methods_and_checks": ["Plane-wave PAW DFT in VASP, by finite displacements, in cells of 64 to 224 sites. Each method relaxes the defect itself, on one fixed lattice. A mode counts as local only outside the host's phonon bands, so a defect with none may still vibrate faster than one whose mode lies in a gap between them. Another method's value is for the mode that is highest in r²SCAN, though it may not be that method's own highest. It's r²SCAN's value times their ratio, which may be from a smaller cell or fewer k-points. A small v is a vacancy. For modes of heavier atoms, r²SCAN passed a check against 45 measured lines in semiconductors, with none in an oxide. It found no mode for one. Its harmonic values of the rest were 2.0% off on average and 9% at worst, and its changes between defects in one host were 8% off, with the right sign in 269 of the 270 that were over 3%. HSE06 was about 2% off, and PBEsol and RPBE 3 to 4% too low."], "members": [{"member": "B_Si(-1)", "note": "In r²SCAN it lies in the gap between the host's phonon bands, from 735 to 854 cm⁻¹. It's mostly a motion of the atoms about the light ones.", "r²SCAN": 806.0, "HSE06": 818.0, "PBEsol": 820.0, "RPBE": 821.0}, {"member": "B_Si(0)", "note": "In r²SCAN it lies in the gap between the host's phonon bands, from 735 to 854 cm⁻¹. The light atom with the largest share is B (19%), which is nearest to N at 1.58 Å and N at 1.59 Å.", "r²SCAN": 825.0, "HSE06": 848.0, "PBEsol": 818.0, "RPBE": 825.0}, {"member": "C_Si(+1)", "note": "In r²SCAN it lies 14% above the host's phonon bands. The light atom with the largest share is C (62%), which is nearest to N at 1.38 Å and N at 1.41 Å.", "r²SCAN": 1273.0, "HSE06": 1305.0, "PBEsol": 1264.0, "RPBE": 1262.0}, {"member": "C_Si(-2)", "note": "In r²SCAN it lies in the gap between the host's phonon bands, from 735 to 854 cm⁻¹. The light atom with the largest share is C (13%), which is nearest to N at 1.51 Å and N at 1.52 Å. The defect has another mode, which lies higher and above the bands, but has no value here.", "r²SCAN": 821.0}, {"member": "C_Si(0)", "note": "In r²SCAN it lies in the gap between the host's phonon bands, from 735 to 854 cm⁻¹. The light atom with the largest share is C (45%), which is nearest to N at 1.53 Å and N at 1.54 Å.", "r²SCAN": 783.0, "HSE06": 828.0, "PBEsol": 808.0, "RPBE": 799.0}, {"member": "N_Si(+1)", "note": "In r²SCAN it lies in the gap between the host's phonon bands, from 735 to 854 cm⁻¹. It's mostly a motion of the atoms about the light ones.", "r²SCAN": 806.0, "HSE06": 843.0, "PBEsol": 820.0, "RPBE": 811.0}, {"member": "N_Si(+2)", "note": "In r²SCAN it lies 7% above the host's phonon bands. The light atom with the largest share is N (58%), which is nearest to N at 1.35 Å and N at 1.37 Å.", "r²SCAN": 1201.0, "HSE06": 1260.0, "PBEsol": 1198.0, "RPBE": 1184.0}, {"member": "N_Si(-1)", "note": "In r²SCAN it lies 1% above the host's phonon bands, but so near them that the longest longitudinal optical waves, which the cell lacks, may reach it. The light atom with the largest share is N (34%), which is nearest to N at 1.33 Å and N at 1.37 Å. The defect has another mode, which lies higher and above the bands, but has no value here.", "r²SCAN": 1133.0, "HSE06": 1249.0, "PBEsol": 1132.0, "RPBE": 1105.0}, {"member": "N_Si(-2)", "note": "In r²SCAN it lies in the gap between the host's phonon bands, from 735 to 854 cm⁻¹. The light atom with the largest share is N (24%), which is nearest to N at 1.44 Å and N at 1.45 Å. The defect has another mode, which lies higher and above the bands, but has no value here.", "r²SCAN": 805.0, "RPBE": 801.0}, {"member": "N_Si(-3)", "note": "In r²SCAN it lies in the gap between the host's phonon bands, from 735 to 854 cm⁻¹, but so near them that the longest longitudinal optical waves, which the cell lacks, may reach it. The light atom with the largest share is N (21%), which is nearest to N at 1.48 Å and N at 1.63 Å. The defect's other atoms may have a mode that lies higher, and above the bands.", "r²SCAN": 776.0, "HSE06": 788.0, "PBEsol": 774.0, "RPBE": 771.0}, {"member": "N_Si(0)", "note": "In r²SCAN it lies in the gap between the host's phonon bands, from 735 to 854 cm⁻¹. It's mostly a motion of the atoms about the light ones. The defect's other atoms may have a mode that lies higher, and above the bands.", "r²SCAN": 830.0, "HSE06": 834.0, "PBEsol": 832.0, "RPBE": 830.0}, {"member": "Mg_Si(-1)", "note": "In r²SCAN it lies 8% above the host's phonon bands. It's mostly a motion of the atoms about the light ones.", "r²SCAN": 1215.0, "HSE06": 1222.0, "PBEsol": 1191.0, "RPBE": 1202.0}, {"member": "Mg_Si(-2)", "note": "In r²SCAN it lies 8% above the host's phonon bands. It's mostly a motion of the atoms about the light ones.", "r²SCAN": 1215.0, "HSE06": 1219.0, "PBEsol": 1199.0, "RPBE": 1208.0}, {"member": "Mg_Si(0)", "note": "In r²SCAN it lies 4% above the host's phonon bands, but so near them that the longest longitudinal optical waves, which the cell lacks, may reach it. It's mostly a motion of the atoms about the light ones. A small gap between its levels may soften it.", "r²SCAN": 1170.0, "HSE06": 1207.0, "PBEsol": 1156.0, "RPBE": 1163.0}, {"member": "Al_Si(-1)", "note": "In r²SCAN no such mode was found."}, {"member": "P_Si(+1)", "note": "In r²SCAN no such mode was found."}, {"member": "P_Si(-1)", "note": "In r²SCAN it lies in the gap between the host's phonon bands, from 735 to 854 cm⁻¹, but so near them that the longest longitudinal optical waves, which the cell lacks, may reach it. It's mostly a motion of the atoms about the light ones. The defect's other atoms may have a mode that lies higher, and above the bands.", "r²SCAN": 771.0, "HSE06": 784.0, "PBEsol": 764.0, "RPBE": 765.0}], "agreement": {"margin": 10.0, "all methods": {"on_each_member's_sign": {"agree": 14, "disagree": 0}, "on_each_pair's_order": {"agree": 71, "disagree": 6, "too_close_to_tell": 14}}, "RPBE against r²SCAN": {"on_each_member's_sign": {"agree": 14, "disagree": 0}, "on_each_pair's_order": {"agree": 81, "disagree": 0, "too_close_to_tell": 10}, "mean_difference": -4.43, "mean_absolute_difference_as_percent_of_the_mean_size": 1.0, "mean_absolute_difference_in_changes_between_members_as_percent_of_their_mean_size": 5.8}, "HSE06 against r²SCAN": {"on_each_member's_sign": {"agree": 13, "disagree": 0}, "on_each_pair's_order": {"agree": 64, "disagree": 5, "too_close_to_tell": 9}, "mean_difference": 30.8, "mean_absolute_difference_as_percent_of_the_mean_size": 3.1, "mean_absolute_difference_in_changes_between_members_as_percent_of_their_mean_size": 13.6}, "PBEsol against r²SCAN": {"on_each_member's_sign": {"agree": 13, "disagree": 0}, "on_each_pair's_order": {"agree": 68, "disagree": 0, "too_close_to_tell": 10}, "mean_difference": -2.15, "mean_absolute_difference_as_percent_of_the_mean_size": 1.1, "mean_absolute_difference_in_changes_between_members_as_percent_of_their_mean_size": 6.6}}}]}